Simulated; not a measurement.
{"series": "Reactions of ScH2Br in the gas: exchange at Sc–Br", "what_changes": "the other molecule", "about": "These values are gathered from the members' own records, and the series may have further members that aren't given here. A pair of members is compared in the methods that have both. The methods disagree on it if two put it in opposite orders, each by more than any stated margin, and it's otherwise too close to tell if one is within that margin. Signs are counted likewise. A percentage is null where the mean size is within the margin. Agreement between methods doesn't show that they're right.", "quantities": [{"quantity": "the reaction's enthalpy at 298 K, in kJ/mol", "methods_and_checks": ["Single points in def2-TZVPD in PySCF, on ωB97X-D3(BJ) structures (or in a few cases ωB97X-V's) that the learned potential OrbMol-v2 proposed, with harmonic thermal terms. Each is one reaction of free molecules in the gas, which was listed by rule, and the pair may react faster in another way. Against measurements on small molecules, ωB97M-V missed three of our five marks. Its reaction enthalpies are off by 7 kJ/mol on average (8%) in 27 cases with no transition metal, which passed, and by 20 (24%) in 14 with one, which missed. Its 16 rates of abstraction are off threefold on average, which passed. Its 12 other rates are off twentyfold, and their changes between like cases by 106%, which missed. The worst are its only two of transition metals: Ti(NMe2)4 with NH3 is ten million times too slow, for no known reason, and Fe(CO)4 with H2, which changes spin, 20,000 times too fast. Its 20 activation energies are off by 7 kJ/mol (42%), which missed. In that order CCSD(T), which lacks that Ti case, is off by 6%, 16%, elevenfold, eightfold and 21%. Four more cases have no calculated rate. Nearly all the rates are of silanes and germanes, and none is of Mo, W, Ru, Rh or Ir, nor of an exchange between centres, a silylation, an addition to an oxo or a transfer of O."], "members": [{"member": "ScH2Br + AlH3 → ScH3 + AlH2Br", "note": "Its own record has doubts.", "ωB97M-V": 66.4, "PW6B95-D3(BJ)": 71.9, "PBE0-D3(BJ)": 70.8, "r²SCAN-D4": 72.9}, {"member": "ScH2Br + BH3 → ScH3 + BH2Br", "note": "Its own record has doubts.", "ωB97M-V": 139.7, "PW6B95-D3(BJ)": 142.8, "PBE0-D3(BJ)": 140.4, "r²SCAN-D4": 144.9}, {"member": "ScH2Br + H2 → ScH3 + HBr", "ωB97M-V": 215.3, "PW6B95-D3(BJ)": 223.9, "PBE0-D3(BJ)": 220.4, "r²SCAN-D4": 229.8}, {"member": "ScH2Br + SiH4 → ScH3 + SiH3Br", "ωB97M-V": 144.1, "PW6B95-D3(BJ)": 150.6, "PBE0-D3(BJ)": 148.5, "r²SCAN-D4": 154.2}], "agreement": {"margin": 4.0, "all methods": {"on_each_member's_sign": {"agree": 4, "disagree": 0}, "on_each_pair's_order": {"agree": 6, "disagree": 0}}, "PW6B95-D3(BJ) against ωB97M-V": {"on_each_member's_sign": {"agree": 4, "disagree": 0}, "on_each_pair's_order": {"agree": 6, "disagree": 0}, "mean_difference": 5.93, "mean_absolute_difference_as_percent_of_the_mean_size": 4.2, "mean_absolute_difference_in_changes_between_members_as_percent_of_their_mean_size": 3.9}, "PBE0-D3(BJ) against ωB97M-V": {"on_each_member's_sign": {"agree": 4, "disagree": 0}, "on_each_pair's_order": {"agree": 6, "disagree": 0}, "mean_difference": 3.65, "mean_absolute_difference_as_percent_of_the_mean_size": 2.6, "mean_absolute_difference_in_changes_between_members_as_percent_of_their_mean_size": 2.9}, "r²SCAN-D4 against ωB97M-V": {"on_each_member's_sign": {"agree": 4, "disagree": 0}, "on_each_pair's_order": {"agree": 6, "disagree": 0}, "mean_difference": 9.08, "mean_absolute_difference_as_percent_of_the_mean_size": 6.4, "mean_absolute_difference_in_changes_between_members_as_percent_of_their_mean_size": 7.0}}}]}